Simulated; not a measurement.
{"series": "Local modes of v_Ga–H_i(-1) across hosts", "what_changes": "the host", "about": "These values are gathered from the members' own records, and the series may have further members that aren't given here. A pair of members is compared in the methods that have both. The methods disagree on it if two put it in opposite orders, each by more than any stated margin, and it's otherwise too close to tell if one is within that margin. Signs are counted likewise. A percentage is null where the mean size is within the margin. Agreement between methods doesn't show that they're right.", "quantities": [{"quantity": "the harmonic wavenumber of the highest local vibrational mode of the defect's light atoms and their neighbours, in cm⁻¹", "methods_and_checks": ["Plane-wave PAW DFT in VASP, by finite displacements, in cells of 64 to 224 sites. Each method relaxes the defect itself, on one fixed lattice. A mode counts as local only outside the host's phonon bands, so a defect with none may still vibrate faster than one whose mode lies in a gap between them. Another method's value is for the mode that is highest in r²SCAN, though it may not be that method's own highest. It's r²SCAN's value times their ratio, which may be from a smaller cell or fewer k-points. A small v is a vacancy. For modes of H, r²SCAN passed a check against 43 measured lines, mostly stretches, in Si, Ge, III–V and II–VI compounds and oxides. Taking the anharmonic fundamental where one is given, it was 3.3% off on average and 12% at worst, and its changes between defects in one host were 15% off, with the right sign in all 61 that were over 3%. Ten of those stretches have only a harmonic value, which was 5% too high on average. With the same anharmonic shifts, HSE06 was about 4% off (mostly too high), PBEsol 6% (mostly too low) and RPBE 3%."], "members": [{"member": "wurtzite GaN", "note": "In r²SCAN it lies 342% above the host's phonon bands. The light atom with the largest share is H (93%), which is nearest to N at 1.03 Å.", "r²SCAN": 3278.0, "HSE06": 3329.0}, {"member": "β-Ga₂O₃", "note": "In r²SCAN it lies 342% above the host's phonon bands. The light atom with the largest share is H (94%), which is nearest to O at 0.97 Å.", "r²SCAN": 3577.0, "HSE06": 3655.0, "PBEsol": 3390.0, "RPBE": 3488.0}], "agreement": {"margin": 10.0, "all methods": {"on_each_member's_sign": {"agree": 2, "disagree": 0}, "on_each_pair's_order": {"agree": 1, "disagree": 0}}, "HSE06 against r²SCAN": {"on_each_member's_sign": {"agree": 2, "disagree": 0}, "on_each_pair's_order": {"agree": 1, "disagree": 0}, "mean_difference": 64.5, "mean_absolute_difference_as_percent_of_the_mean_size": 1.9, "mean_absolute_difference_in_changes_between_members_as_percent_of_their_mean_size": 9.0}}}]}